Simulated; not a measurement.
{"series": "Diffusion of S in place of Al, with one Al vacancy, along grain boundaries of IrAl (CsCl type)", "what_changes": "the boundary", "about": "These values are gathered from the members' own records, and the series may have further members that aren't given here. A pair of members is compared in the methods that have both. The methods disagree on it if two put it in opposite orders, each by more than any stated margin, and it's otherwise too close to tell if one is within that margin. Signs are counted likewise. A percentage is null where the mean size is within the margin. Agreement between methods doesn't show that they're right.", "quantities": [{"quantity": "migration barrier in the easiest direction, in eV", "methods_and_checks": ["r²SCAN forms and saddles in the DFT code, from a learned potential's search, with the other methods as single points on those structures, scaled to their own lattices. They're at 0 K, with one defect in a small periodic cell. Each migration barrier counts from the lowest state in its own cell, so a boundary that binds the mover can have a higher one than the crystal and still carry more. A migration barrier leaves out the cost of forming the defect. Antisites weren't sought beside a guest, while one of the host's own defects stands for any small group that was found with that atom less or more. Too few measurements could be compared to pass or fail our migration barriers in conducting compounds. The mean error of r²SCAN was 1.56 eV for 3 loosely measured activation energies of guests in films of TiN (205% of their size, with all of ours too high). Such measurements disagree widely, and a film may have open gaps between its grains."], "members": [{"member": "Σ3 (112)[1-10] symmetric tilt boundary", "r²SCAN": 2.87, "PBEsol": 2.91, "RPBE": 2.59}, {"member": "Σ5 (310)[001] symmetric tilt boundary", "r²SCAN": 1.89, "PBEsol": 1.85, "RPBE": 1.64}, {"member": "Σ3 (111)[1-10] symmetric tilt boundary"}]}, {"quantity": "segregation energy of the lowest state, in eV (negative where it's bound)", "methods_and_checks": ["r²SCAN forms and saddles in the DFT code, from a learned potential's search, with the other methods as single points on those structures, scaled to their own lattices. They're at 0 K, with one defect in a small periodic cell. Each migration barrier counts from the lowest state in its own cell, so a boundary that binds the mover can have a higher one than the crystal and still carry more. A migration barrier leaves out the cost of forming the defect. Antisites weren't sought beside a guest, while one of the host's own defects stands for any small group that was found with that atom less or more. Too few measurements could be compared to pass or fail our migration barriers in conducting compounds. The mean error of r²SCAN was 1.56 eV for 3 loosely measured activation energies of guests in films of TiN (205% of their size, with all of ours too high). Such measurements disagree widely, and a film may have open gaps between its grains. The perfect crystal's energy, from which a segregation energy counts, is corrected to a cell of 432 sites, by r²SCAN's change there, in every method. "], "members": [{"member": "Σ3 (112)[1-10] symmetric tilt boundary", "r²SCAN": -1.13, "PBEsol": -0.85, "RPBE": -0.89}, {"member": "Σ5 (310)[001] symmetric tilt boundary", "r²SCAN": -2.22, "PBEsol": -2.01, "RPBE": -1.88}, {"member": "Σ3 (111)[1-10] symmetric tilt boundary"}]}, {"quantity": "migration barrier in the easiest direction less the perfect crystal's, in eV", "methods_and_checks": ["r²SCAN forms and saddles in the DFT code, from a learned potential's search, with the other methods as single points on those structures, scaled to their own lattices. They're at 0 K, with one defect in a small periodic cell. Each migration barrier counts from the lowest state in its own cell, so a boundary that binds the mover can have a higher one than the crystal and still carry more. A migration barrier leaves out the cost of forming the defect. Antisites weren't sought beside a guest, while one of the host's own defects stands for any small group that was found with that atom less or more. Too few measurements could be compared to pass or fail our migration barriers in conducting compounds. The mean error of r²SCAN was 1.56 eV for 3 loosely measured activation energies of guests in films of TiN (205% of their size, with all of ours too high). Such measurements disagree widely, and a film may have open gaps between its grains."], "members": [{"member": "Σ3 (112)[1-10] symmetric tilt boundary", "r²SCAN": 0.78, "PBEsol": 0.78, "RPBE": 0.7}, {"member": "Σ5 (310)[001] symmetric tilt boundary", "r²SCAN": -0.21, "PBEsol": -0.28, "RPBE": -0.25}, {"member": "Σ3 (111)[1-10] symmetric tilt boundary"}]}, {"quantity": "activation energy of that mover's dilute flux in the easiest direction less the perfect crystal's, in eV (with the segregation energy counted)", "methods_and_checks": ["r²SCAN forms and saddles in the DFT code, from a learned potential's search, with the other methods as single points on those structures, scaled to their own lattices. They're at 0 K, with one defect in a small periodic cell. Each migration barrier counts from the lowest state in its own cell, so a boundary that binds the mover can have a higher one than the crystal and still carry more. A migration barrier leaves out the cost of forming the defect. Antisites weren't sought beside a guest, while one of the host's own defects stands for any small group that was found with that atom less or more. Too few measurements could be compared to pass or fail our migration barriers in conducting compounds. The mean error of r²SCAN was 1.56 eV for 3 loosely measured activation energies of guests in films of TiN (205% of their size, with all of ours too high). Such measurements disagree widely, and a film may have open gaps between its grains. The perfect crystal's energy, from which a segregation energy counts, is corrected to a cell of 432 sites, by r²SCAN's change there, in every method. "], "members": [{"member": "Σ3 (112)[1-10] symmetric tilt boundary", "r²SCAN": -0.36, "PBEsol": -0.08}, {"member": "Σ5 (310)[001] symmetric tilt boundary", "r²SCAN": -2.43, "PBEsol": -2.3, "RPBE": -2.13}, {"member": "Σ3 (111)[1-10] symmetric tilt boundary"}]}]}